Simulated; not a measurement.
{"property": "binding of a point defect to a dislocation", "host": "Ta", "host_structure": "bcc", "dislocation": "1/2⟨111⟩ edge dislocation", "burgers_vector": "1/2⟨111⟩, 2.84 Å long", "line": "⟨112⟩", "glide_plane": "{110}", "defect": "Bi in place of Ta", "series": ["Substitutes for Ta, and its vacancy, at the 1/2⟨111⟩ edge dislocation in Ta, by defect", "Bi in place of Ta at the dislocations of Ta, by dislocation", "Substitutional Bi at the 1/2⟨111⟩ edge dislocation in bcc elements, by host"], "definition": "The defect's energy in the perfect crystal less that at its best place found at the core, each over the same cell without it, so that a positive value means attraction. The defect is defined by the atoms added and removed, and may take any shape.", "cell": "A periodic cell of 414 atoms, 8.0 Å long along the line, has two straight dislocations of opposite sign. Each lies 20 Å from the nearest other, and the cell was strained to cancel its mean normal stresses across the line, which leaves shear stresses of up to 0.3 GPa. One dislocation takes the defect.", "method": "Plane-wave PAW DFT in our DFT code, at 0 K, with no vibrations or spin–orbit coupling. Every run has a cutoff of 330 eV (the middle of its fade, and below the program's default for many elements), with our DFT code's larger frozen core for Ta, and Gaussian smearing of 0.25 eV. PBEsol relaxed the structures, at its own lattice. The values in r²SCAN and RPBE are single points on those, scaled to each one's own volume. Each supercell's energy follows our DFT code's search for lower electronic states, magnetic ones included. The reference is a perfect supercell of 216 atoms with the same length along the line. Forces are under 0.02 eV/Å, with the atoms over 11 Å across the line from the defect held, on a 1×1×2 k-mesh that is shifted by a quarter step. Half-shifted meshes of 2×2×8 and 3×3×8 in the two cells, run from the same moments with no new search, change PBEsol's binding by -0.09 eV, which is added to each method's value. They also decide between places within 0.08 eV.", "search": "At the core the learned potential PET-MAD made 47 relaxations, from unlike sites and from random leaps. DFT relaxed 5 structures: the lowest of those and some sites picked for their strain or bonding. The perfect crystal was searched likewise, with 1 in DFT.", "known_errors": "This kind of calculation narrowly missed its check against measurements. r²SCAN gave 9 of 13 bindings within a factor of 1.5 (median error 18%), while H in Al, N in Fe, O in Ta and Ag in Al were 36 to 70% too weak. Differences between like cases had 13 of 16 signs right, but a median error of 53%, where 50% was allowed. That covers only the hosts Al, Fe, Ni, Cu, Ag, Ta and W. In a test with embedded-atom potentials, this cell bound a vacancy 8% more strongly in W and 2% more strongly in Fe than a cell over twice as wide. In 5 DFT repeats, a line at least half as long again changed the binding by 0.015 eV (3%) on average. In 11 random cases, a search twice as wide and from another seed changed none by over 0.03 eV (3%). On nine bindings in Al, Cu, Mo and W, eight of them in smaller cells, r²SCAN in VASP differed by 0.012 eV (2%) on average, and by at most 0.035 eV (9%). On 27 in Al, Nb and Ta it differed by 0.029 eV (4%) on average, and most for Fe, whose moments differed too: by 0.12 eV (14%) in Ta, and by 0.23 eV in Nb, where our DFT code found no binding. In 58 tests of r²SCAN, PBEsol and RPBE on small cells, these settings gave forces within 0.5% of those at 600 eV with the default cores.", "binding_energy_eV": {"PBEsol": 0.51, "r²SCAN": 0.37, "RPBE": 0.5}, "agreement": "All find attraction. They span 0.14 eV, or 30% of their mean size.", "by_place": {"about": "PBEsol's binding at each unlike place that it relaxed, on the relaxations' mesh, plus the finer meshes' change of the best place's binding. So the other rows can be 0.1 eV off.", "columns": ["x from the core's middle (Å)", "y", "the clean site's volume (% over the crystal's)", "nearest atoms", "binding (eV)"], "rows": [[0.5, 1.8, 11.5, "14 Ta at 2.89–3.58 Å", 0.51], [1.5, 1.8, 10.3, "13 Ta at 2.88–3.55 Å", 0.44], [-14.5, 0.0, -0.3, "14 Ta at 2.94–3.32 Å", -0.07, "between the dislocations"], [-1.8, -0.7, -3.3, "12 Ta at 2.72–3.35 Å", -0.12], [0.0, -3.1, -3.8, "14 Ta at 2.81–3.43 Å", -0.49]]}, "structures_in_PBEsol": {"about": "Of the main states. Atoms are given in Å from the guest, with z along the line, and at the core y normal to {110}. The crystal's nearest neighbours are 2.84 Å apart. A Löwdin charge depends on its basis, and suits only a comparison of the two places.", "clean_core": {"atoms_unlike_the_crystal's_by_common_neighbour_analysis_in_8.04_ang_of_line": {"other": 13}}, "at_the_core": {"ang_from_the_core's_middle": 1.9, "side": "away from the extra half-plane (stretched)", "clean_site's_Voronoi_volume_percent_over_the_crystal's": 11.5, "nearest_atoms": "14 Ta at 2.89–3.58 Å", "ang_off_its_site": 0.09, "host_atoms_that_moved_over_0.3_bonds": 0, "Lowdin_charge_e": -0.07, "moment_added_to_the_cell_muB": 0.0, "atoms": ["Bi 0.00 0.00 0.00", "Ta 1.05 2.30 -1.39", "Ta -1.09 2.28 1.41", "Ta 0.36 -2.51 1.44", "Ta -0.49 -2.52 -1.39", "Ta 1.23 -0.07 2.80", "Ta -1.28 -0.08 -2.78", "Ta 2.02 2.23 1.36", "Ta -2.06 2.21 -1.34", "Ta 3.32 0.02 0.05", "Ta -3.37 -0.02 -0.03", "Ta 2.25 -0.03 -2.62", "Ta 2.13 -2.50 -1.15", "Ta -2.31 -0.05 2.64", "Ta -2.25 -2.53 1.17", "Ta 2.96 -2.41 1.52", "Ta -3.08 -2.45 -1.50"]}, "in_the_perfect_crystal": {"nearest_atoms": "14 Ta at 2.95–3.31 Å", "ang_off_its_site": 0.0, "host_atoms_that_moved_over_0.3_bonds": 0, "Lowdin_charge_e": -0.01, "moment_added_to_the_cell_muB": 0.0, "atoms": ["Bi 0.00 0.00 0.00", "Ta -2.95 0.01 0.00", "Ta 2.95 -0.01 0.00", "Ta -0.98 2.42 1.38", "Ta 0.98 -2.42 -1.38", "Ta -0.97 -2.42 1.39", "Ta 0.97 2.42 -1.39", "Ta 0.98 0.00 2.79", "Ta -0.98 0.00 -2.79", "Ta 1.91 0.00 -2.66", "Ta -1.91 0.00 2.66", "Ta -1.91 -2.33 -1.35", "Ta 1.91 2.33 1.35", "Ta 1.91 -2.34 1.35", "Ta -1.91 2.34 -1.35"]}}, "run_times": ["PBEsol relaxation of the host alone in the dipole's cell, with a search for lower electronic states, in our DFT code (414 atoms): 88 s on one H200.", "a search of a defect's sites and shapes, with the learned potential PET-MAD, 2 runs (216 to 414 atoms): 100 to 150 s each on 16 vCPUs (AMD EPYC).", "PBEsol relaxation of the defect in the dipole's cell, with a search for lower electronic states, in our DFT code, 5 runs (414 atoms): 77 to 109 s each on one H100.", "PBEsol single point of the host alone in the dipole's cell, on a finer mesh, in our DFT code (414 atoms): 34 s on one H100.", "PBEsol single point of the defect in the dipole's cell, on a finer mesh, in our DFT code, 2 runs (414 atoms): 32 to 35 s each on one H100.", "r²SCAN single point of the defect in the dipole's cell, with a search for lower electronic states, in our DFT code (414 atoms): 122 s on one H100.", "r²SCAN single point of the host alone in the dipole's cell, with a search for lower electronic states, in our DFT code (414 atoms): 118 s on one H100.", "RPBE single point of the defect in the dipole's cell, with a search for lower electronic states, in our DFT code (414 atoms): 67 s on one H100.", "RPBE single point of the host alone in the dipole's cell, with a search for lower electronic states, in our DFT code (414 atoms): 64 s on one H200.", "PBEsol relaxation of the host alone in the perfect supercell, with a search for lower electronic states, in our DFT code (216 atoms): 687 s on 16 vCPUs (AMD EPYC).", "PBEsol relaxation of the defect in the perfect supercell, with a search for lower electronic states, in our DFT code (216 atoms): 27 s on one H100.", "PBEsol single point of the host alone in the perfect supercell, on a finer mesh, in our DFT code (216 atoms): 20 s on one H200.", "PBEsol single point of the defect in the perfect supercell, on a finer mesh, in our DFT code (216 atoms): 21 s on one H100.", "r²SCAN single point of the defect in the perfect supercell, with a search for lower electronic states, in our DFT code (216 atoms): 40 s on one H100.", "r²SCAN single point of the host alone in the perfect supercell, with a search for lower electronic states, in our DFT code (216 atoms): 1,145 s on 16 vCPUs (AMD EPYC).", "RPBE single point of the defect in the perfect supercell, with a search for lower electronic states, in our DFT code (216 atoms): 25 s on one H100.", "RPBE single point of the host alone in the perfect supercell, with a search for lower electronic states, in our DFT code (216 atoms): 814 s on 16 vCPUs (AMD EPYC)."]}